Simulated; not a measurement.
{"formula": "Zr2Ta4Al3C3", "space_group": "C2/c", "property": "plasma frequency and Fermi velocity", "method": {"name": "r²SCAN", "program": "The DFT code and BoltzTraP2 26.3.1", "known_error": "In our tests on 28 metals, its plasma frequencies missed the measured ones by 13% in the median and were mostly too high, most of all in the magnets Fe and FeSn, at 1.7 and 2.6 times the measured."}, "notes": ["BoltzTraP2 interpolated the bands from 3589 irreducible k-points. The sums over the Fermi surface are at 300 K, without spin–orbit coupling. The plasma frequency is Drude's, unscreened. All electrons are taken to have one mean free path λ, which isn't calculated. Correlations that make electrons heavier are left out."], "caution": "The crystal's structure or ground state is in some doubt; see the notes after the results.", "structure": {"cell": {"a": 9.478, "b": 5.463, "c": 14.357, "beta": 103.01}, "sites": [["Zr", "8f", 0.0443, 0.0811, 0.8934], ["Ta", "8f", 0.1112, 0.409, 0.0825], ["Ta", "8f", 0.2255, 0.4201, 0.4175], ["Al", "4e", 0, 0.4521, 0.25], ["Al", "8f", 0.2315, 0.1458, 0.2513], ["C", "4c", 0.25, 0.25, 0], ["C", "8f", 0.0838, 0.2512, 0.5001]], "relaxed_in": "r²SCAN", "starting_structure": "a guess, made by putting other elements into a known structure and scaling its cell"}, "values": {"plasma_frequency_eV": 2.76, "rms_fermi_velocity_1e5_m_per_s": 3.55, "resistivity_times_mean_free_path_1e-16_ohm_m2": 24.9, "lowest_plasma_frequency_eV": 1.95, "highest_plasma_frequency_eV": 3.21, "resistivity_times_mean_free_path_along_best_axis_1e-16_ohm_m2": 19.7, "resistivity_times_mean_free_path_along_worst_axis_1e-16_ohm_m2": 42.1}, "ground_state": {"method": "r²SCAN", "program": "dft", "energy_above_hull_meV_per_atom": 0, "magnetic_order": "none"}, "notes_on_the_results": {"notes": ["The plasma frequency is 3.21 eV along a, 2.95 along b and 1.95 normal to the ab plane, with a root mean square of 2.76. On their own k-mesh, these sums have 0.35 states per eV and atom at the Fermi level.", "The resistivity times λ is 19.7 × 10⁻¹⁶ Ω m² at 2° from a, 21.9 along b and 42.1 at 2° from the normal to the ab plane, with a harmonic mean of 24.9.", "The remaining notes are on the crystal's structure and ground state.", "The crystal's relaxation moved far from the starting structure."]}, "run_times": {"this_property": ["r²SCAN single point with band energies, 13 runs (24 atoms, 147 k-points): from 23 s (bands at 64 k-points) to 1.7 min (bands at 897 k-points) on 16 vCPUs (Intel Xeon), summing to 14 min.", "BoltzTraP2, band interpolation and Boltzmann transport, 4 runs (24 atoms, 10 bands): from 2 s (64 irreducible k-points) to 8 s (1,214 irreducible k-points) on 4 vCPUs (Intel Xeon), summing to 18 s.", "BoltzTraP2, band interpolation and Boltzmann transport (24 atoms, 10 bands, 3,589 irreducible k-points): 36 s on 32 vCPUs (Intel Xeon).", "Together these used 4.1 vCPU-hours."]}}